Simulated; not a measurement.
{"material": "P-3m1 MgO₂H₂(0001) on P6₃/mmc MoTe₂(0001)", "family": "junctions of semiconductors and insulators", "design": {"substrate": "MoTe2", "film": "MgO2H2", "fit": 1}, "method": "One abrupt interface between two stoichiometric slabs in vacuum, at 0 K, with the film strained to the substrate. Indices are on the axes of each space group's standard setting. Each crystal was relaxed beforehand in r²SCAN+rVV10 in VASP. The learned potential PET-MAD ranked its faces and endings, and with D3 chose the arrangement, and but for magnetic metals and some other magnets set the film's thinning and inner displacements and each slab's far face, which DFT holds as they are. r²SCAN+rVV10 in our DFT code (PAW, 480 eV, dipole correction) relaxed up to 6 Å on each side of the interface, and the same atoms of each slab alone, for up to three pairs of endings. The values are those of the pair with the highest work of separation less the cost of its two cuts, which is the potential's less what the bare slabs gain in DFT. Band edges are those of the unstrained bulk crystals in HSE06, plus any spin–orbit shift from r²SCAN in VASP, lined up by the atoms' potentials in each slab's middle, and followed to the interface along any field there.", "check_against_measurements": {"summary": "The valence offsets were compared with published measurements on 103 pairs, whatever face was measured, and the conduction offsets on 40, many of them derived from measured gaps. They were 0.91 and 0.93 eV off (root mean square). Half of the valence offsets were within 0.38 eV, but 19 missed by over 1 eV, and the worst by 3.9 eV. Sorted afterwards, those with a face that is said to be made neutral by a partly filled plane, or with a warning of a field, did no better than predicting no change, and those with a gap of over 6 eV were about 1.2 eV off. The work and the dipole are unchecked. About a fifth of the library was added after this comparison: most of its magnets, ordered alloys and semimetals, every crystal of over 24 atoms, and those with Pr, Nd or a noble gas.", "properties": {"valence offset": {"bar": "missed, with a mean error in a change of 0.92 eV, against a bar of 0.35 and 1.76 for predicting no change", "least_change_taken_as_resolved": "0.95 eV"}, "conduction offset": {"bar": "missed, with a mean error in a change of 0.70 eV, against a bar of 0.35 and 1.42 for predicting no change", "least_change_taken_as_resolved": "0.95 eV"}}}, "warnings": ["Nothing tests how far the two crystals would react in time, or whether this interface could be grown. Other faces, endings or oxygen contents can give very different values."], "substrate": {"formula": "MoTe2", "space_group": "P6_3/mmc", "lattice_lengths_A": [3.546, 3.546, 14.239], "face": "(0001)", "cells_in_the_ending": 1, "outer_planes_before_relaxing": "Te, Mo at 1.8 Å", "on_the_relaxed_bare_face": "each element's outermost atom lies at a depth of 0.0 Å for Te and 1.8 Å for Mo", "hse06_gap_eV": 1.21, "r2scan_rvv10_gap_without_spin_orbit_coupling_eV": 0.9, "spin_orbit_coupling_included": true, "bare_ionisation_energy_eV": 5.14, "bare_electron_affinity_eV": 3.93}, "film": {"formula": "MgO2H2", "space_group": "P-3m1", "lattice_lengths_A": [3.12, 3.12, 4.574], "face": "(0001)", "cells_in_the_ending": 1, "outer_planes_before_relaxing": "H, O at 1.0 Å, Mg at 2.0 Å", "on_the_relaxed_bare_face": "each element's outermost atom lies at a depth of 0.0 Å for H, 1.0 Å for O and 2.0 Å for Mg", "note": "The lattice lengths are the unstrained crystal's, and the bare levels the strained film's.", "hse06_gap_eV": 6.54, "r2scan_rvv10_gap_without_spin_orbit_coupling_eV": 5.34, "spin_orbit_coupling_included": false, "bare_ionisation_energy_eV": 5.45, "bare_electron_affinity_eV": -1.1}, "fit": "4 cells of MgO₂H₂(0001) on 3 of MoTe₂(0001), with [2-1-10] along [1-100], in 32.7 Å² and 116 atoms; the film is strained by −1.6% and −1.6% in the plane and +0.8% along its normal", "values": {"valence_offset_eV": -0.54, "conduction_offset_eV": 4.8, "work_of_separation_J_per_m2": 0.27, "shortest_distance_across_A": 2.66, "interface_dipole_eV": -0.23, "alignment": "straddling (type I), with the lower conduction edge in MoTe₂ and the higher valence edge in MoTe₂"}, "standard_errors": {}, "definitions": {"valence_offset_eV": "The film's valence edge less the substrate's.", "conduction_offset_eV": "The film's conduction edge less the substrate's.", "work_of_separation_J_per_m2": "The energy to part the interface into two relaxed slabs, with the film still strained.", "shortest_distance_across_A": "The shortest distance between an atom of the substrate and one of the film.", "interface_dipole_eV": "How far joining raises the film's levels against the substrate's, from where a common vacuum level puts them."}, "search": ["the learned potential PET-MAD, with D3's dispersion, relaxed 32 placings, and has a work of separation of 0.38 J/m² for this one", "MoTe₂ ends, before relaxing and in one cell of its face, in Te, Mo at 1.8 Å", "MgO₂H₂ ends, before relaxing and in one cell of its face, in H, O at 1.0 Å, Mg at 2.0 Å"], "other_endings": [], "bonding": "shortest distance across 2.66 Å (H–Te, the film's atom first); contacts within 1.17 times their covalent radii and 0.7 Å of both atoms' shortest: none", "structure": {"cell_A": [[0.0, 6.142, 0.0], [-5.319, -3.071, 0.0], [0.0, 0.0, 60.48]], "symbols": "Te Mo Te Te Mo Te Te Mo Te Te Mo Te Te Mo Te Te Mo Te Te Mo Te Te Mo Te Te Mo Te Te Mo Te Te Mo Te Te Mo Te H O Mg O H H O Mg O H H O Mg O H H O Mg O H H O Mg O H H O Mg O H H O Mg O H H O Mg O H H O Mg O H H O Mg O H H O Mg O H H O Mg O H H O Mg O H H O Mg O H H O Mg O H H O Mg O H", "substrate_atoms": 36, "positions_from_the_learned_potential_A": [[-1.78, 1.02, 7.58], [-3.55, 2.05, 9.37], [-1.78, 1.02, 11.17], [-3.55, 2.05, 14.64], [-1.77, 1.02, 16.44], [-3.55, 2.05, 18.23], [-1.77, 1.02, 21.76], [-3.55, 2.05, 23.56], [-1.77, 1.02, 25.35], [-3.53, 2.05, 28.84], [-1.76, 1.04, 30.63], [-3.53, 2.05, 32.43], [-3.55, -2.05, 7.58], [-0.01, 2.05, 9.37], [-3.55, -2.05, 11.17], [0.0, 2.05, 14.64], [-3.55, -2.05, 16.44], [0.0, 2.05, 18.23], [-3.55, -2.05, 21.76], [0.0, 2.05, 23.56], [-3.55, -2.05, 25.35], [-5.3, -1.02, 28.84], [-3.53, 4.1, 30.63], [-5.3, -1.02, 32.43], [-0.0, 4.09, 7.58], [-1.78, -1.02, 9.37], [-0.01, 4.09, 11.17], [-1.77, 5.12, 14.64], [0.0, 4.09, 16.44], [-1.77, 5.12, 18.23], [0.0, 4.09, 21.76], [-1.77, 5.12, 23.56], [0.0, 4.09, 25.35], [-1.75, 5.12, 28.85], [-5.29, 1.03, 30.64], [-1.75, 5.12, 32.4], [-1.19, 3.66, 52.9], [-1.2, 3.66, 51.94], [-2.97, 3.67, 50.91], [-2.09, -0.94, 49.85], [-2.09, -0.94, 48.89], [-1.2, 3.67, 48.26], [-1.2, 3.67, 47.3], [-2.97, 3.67, 46.25], [-2.09, -0.94, 45.2], [-2.09, -0.94, 44.23], [-1.2, 3.67, 43.65], [-1.2, 3.67, 42.69], [-2.97, 3.67, 41.64], [-2.09, -0.94, 40.59], [-2.1, -0.93, 39.63], [-1.21, 3.68, 39.01], [-1.2, 3.67, 38.05], [-2.97, 3.67, 36.97], [-2.09, -0.93, 35.97], [-2.11, -0.94, 35.02], [-1.19, 0.59, 52.9], [-1.2, 0.59, 51.94], [-2.97, 0.6, 50.91], [-2.09, 2.13, 49.85], [-2.09, 2.13, 48.89], [-1.2, 0.6, 48.26], [-1.2, 0.6, 47.3], [-2.97, 0.6, 46.25], [-2.09, 2.13, 45.2], [-2.09, 2.13, 44.23], [-1.2, 0.6, 43.65], [-1.2, 0.6, 42.69], [-2.97, 0.6, 41.64], [-2.09, 2.13, 40.59], [-2.07, 2.13, 39.63], [-1.19, 0.6, 39.0], [-1.2, 0.6, 38.05], [-2.97, 0.6, 36.97], [-2.08, 2.13, 35.95], [-2.09, 2.13, 35.0], [-3.85, 2.13, 52.9], [-3.86, 2.13, 51.94], [-0.31, 5.2, 50.91], [-4.75, -2.48, 49.85], [-4.75, -2.47, 48.89], [-3.86, 2.13, 48.26], [-3.86, 2.13, 47.3], [-0.32, 5.2, 46.25], [-4.75, -2.47, 45.2], [-4.75, -2.47, 44.23], [-3.86, 2.13, 43.65], [-3.86, 2.13, 42.69], [-0.32, 5.2, 41.64], [-4.75, -2.47, 40.59], [-4.73, -2.49, 39.63], [-3.84, 2.12, 39.0], [-3.86, 2.14, 38.05], [-0.32, 5.21, 36.97], [-4.74, -2.47, 35.95], [-4.75, -2.47, 35.0], [-3.85, -0.94, 52.9], [-3.86, -0.94, 51.94], [-0.31, 2.13, 50.91], [-4.75, 0.59, 49.85], [-4.75, 0.6, 48.89], [-3.86, -0.94, 48.26], [-3.86, -0.94, 47.3], [-0.32, 2.13, 46.25], [-4.75, 0.6, 45.2], [-4.75, 0.6, 44.23], [-3.86, -0.94, 43.65], [-3.86, -0.94, 42.69], [-0.32, 2.13, 41.64], [-4.75, 0.6, 40.59], [-4.76, 0.6, 39.63], [-3.88, -0.93, 39.0], [-3.86, -0.93, 38.05], [-0.31, 2.14, 36.96], [-4.75, 0.6, 35.95], [-4.77, 0.61, 35.0]], "relaxed_positions_A": [[-1.78, 1.02, 7.58], [-3.55, 2.05, 9.37], [-1.78, 1.02, 11.17], [-3.55, 2.05, 14.64], [-1.77, 1.02, 16.44], [-3.55, 2.05, 18.23], [-1.77, 1.02, 21.76], [-3.55, 2.05, 23.56], [-1.77, 1.02, 25.35], [-3.54, 2.05, 28.81], [-1.76, 1.04, 30.61], [-3.54, 2.05, 32.41], [-3.55, -2.05, 7.58], [-0.01, 2.05, 9.37], [-3.55, -2.05, 11.17], [0.0, 2.05, 14.64], [-3.55, -2.05, 16.44], [0.0, 2.05, 18.23], [-3.55, -2.05, 21.76], [0.0, 2.05, 23.56], [-3.55, -2.05, 25.35], [-5.31, -1.02, 28.81], [-3.54, 4.09, 30.61], [-5.31, -1.02, 32.41], [-0.0, 4.09, 7.58], [-1.78, -1.02, 9.37], [-0.01, 4.09, 11.17], [-1.77, 5.12, 14.64], [0.0, 4.09, 16.44], [-1.77, 5.12, 18.23], [0.0, 4.09, 21.76], [-1.77, 5.12, 23.56], [0.0, 4.09, 25.35], [-1.76, 5.12, 28.83], [-5.3, 1.02, 30.61], [-1.76, 5.12, 32.39], [-1.19, 3.66, 52.92], [-1.2, 3.67, 51.96], [-2.97, 3.67, 50.93], [-2.09, -0.94, 49.87], [-2.09, -0.94, 48.91], [-1.2, 3.67, 48.28], [-1.2, 3.67, 47.32], [-2.97, 3.67, 46.27], [-2.09, -0.94, 45.22], [-2.09, -0.94, 44.25], [-1.2, 3.67, 43.67], [-1.2, 3.67, 42.71], [-2.97, 3.67, 41.66], [-2.09, -0.94, 40.61], [-2.1, -0.93, 39.65], [-1.2, 3.67, 39.02], [-1.2, 3.67, 38.06], [-2.97, 3.67, 37.01], [-2.09, -0.93, 35.98], [-2.09, -0.94, 35.03], [-1.19, 0.59, 52.92], [-1.2, 0.59, 51.96], [-2.97, 0.6, 50.93], [-2.09, 2.13, 49.87], [-2.09, 2.13, 48.91], [-1.2, 0.6, 48.28], [-1.2, 0.6, 47.32], [-2.97, 0.6, 46.27], [-2.09, 2.13, 45.22], [-2.09, 2.13, 44.25], [-1.2, 0.6, 43.67], [-1.2, 0.6, 42.71], [-2.97, 0.6, 41.66], [-2.09, 2.13, 40.61], [-2.08, 2.13, 39.65], [-1.19, 0.6, 39.02], [-1.2, 0.6, 38.06], [-2.97, 0.6, 37.01], [-2.08, 2.13, 35.96], [-2.09, 2.13, 35.01], [-3.85, 2.13, 52.92], [-3.86, 2.13, 51.96], [-0.31, 5.2, 50.93], [-4.74, -2.48, 49.87], [-4.75, -2.47, 48.91], [-3.86, 2.13, 48.28], [-3.86, 2.13, 47.32], [-0.31, 5.21, 46.27], [-4.75, -2.47, 45.22], [-4.75, -2.47, 44.25], [-3.86, 2.13, 43.67], [-3.86, 2.13, 42.71], [-0.31, 5.21, 41.66], [-4.75, -2.47, 40.61], [-4.74, -2.48, 39.65], [-3.85, 2.13, 39.02], [-3.86, 2.13, 38.06], [-0.32, 5.21, 37.01], [-4.75, -2.48, 35.96], [-4.74, -2.48, 35.01], [-3.85, -0.94, 52.92], [-3.86, -0.94, 51.96], [-0.31, 2.13, 50.93], [-4.74, 0.6, 49.87], [-4.75, 0.6, 48.91], [-3.86, -0.94, 48.28], [-3.86, -0.94, 47.32], [-0.31, 2.13, 46.27], [-4.75, 0.6, 45.22], [-4.75, 0.6, 44.25], [-3.86, -0.94, 43.67], [-3.86, -0.94, 42.71], [-0.31, 2.13, 41.66], [-4.75, 0.6, 40.61], [-4.75, 0.6, 39.65], [-3.88, -0.93, 39.02], [-3.86, -0.94, 38.06], [-0.31, 2.13, 37.0], [-4.75, 0.6, 35.96], [-4.75, 0.61, 35.01]], "largest_force_eV_per_A": 0.017}, "run_times": ["structure search with the learned potential PET-MAD and D3 (116 atoms): 394 s on 16 vCPUs (AMD EPYC).", "r²SCAN+rVV10 potentials and edges of a bulk crystal in our DFT code, 2 runs (5 to 6 atoms): 3 to 4 s each on 16 vCPUs (AMD EPYC).", "HSE06 band edges of a bulk crystal in our DFT code, 2 runs (5 to 6 atoms): 7 to 31 s each on 16 vCPUs (AMD EPYC, Intel Xeon).", "r²SCAN+rVV10 relaxation of a slab in our DFT code, 3 runs (36 to 116 atoms): 35 to 519 s each on 16 vCPUs (AMD EPYC, Intel Xeon).", "r²SCAN+rVV10 single point of a slab in our DFT code, 3 runs (36 to 116 atoms): 27 to 126 s each on 16 vCPUs (AMD EPYC)."]}